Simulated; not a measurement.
{"formula": "Bi3TiSbO9", "space_group": "P2_1", "property": "Bader charges", "method": {"name": "r²SCAN, with Bader's analysis of the density", "program": "our DFT code", "known_error": "In our tests on over 100 crystals, our DFT code's and VASP's mean charges of an element differed by 0.01 e in the median, and by about 0.3 e at most, in perchlorates, where our DFT code's match a calculation with all the electrons."}, "notes": ["Sites are numbered by element in the order of the structure's list, and are given only where an element's atoms differ by 0.05 e or more.", "A Bader charge is not an oxidation state: in a salt it's usually smaller, and in an alloy it also counts how the atoms share the space.", "Our own script averages the atoms' charges, and gives any maximum of the density on a bond between two like atoms of a non-metal or metalloid to those atoms.", "The values leave out spin–orbit coupling.", "The remaining notes are on the crystal's structure and ground state.", "With spin–orbit coupling a gap in r²SCAN is usually too narrow, so it needn't be nearer the real one than the gap without."], "values": {"mean_charges_e": {"Bi": 2.0, "Ti": 2.31, "Sb": 3.05, "O": -1.26}, "charges_of_unlike_sites_e": {"O1": -1.29, "O2": -1.15, "O3": -1.3, "O4": -1.23, "O5": -1.23, "O6": -1.3, "O7": -1.28, "O8": -1.29, "O9": -1.28}, "mean_basin_volumes_Å3": {"Bi": 17.9, "Ti": 7.3, "Sb": 9.1, "O": 13.0}}, "structure": {"cell": {"a": 5.4, "b": 5.434, "c": 12.973, "beta": 101.4}, "sites": [["Bi", "2a", 0.0239, 0, 0.1008], ["Bi", "2a", 0.2469, 0.9896, 0.492], ["Bi", "2a", 0.4333, 0.008, 0.8992], ["Ti", "2a", 0.1602, 0.4402, 0.3179], ["Sb", "2a", 0.333, 0.4313, 0.6692], ["O", "2a", 0.0296, 0.2045, 0.632], ["O", "2a", 0.0315, 0.4368, 0.1838], ["O", "2a", 0.0887, 0.7047, 0.6287], ["O", "2a", 0.2401, 0.2324, 0.9987], ["O", "2a", 0.2579, 0.7311, 0.9997], ["O", "2a", 0.3252, 0.4037, 0.5105], ["O", "2a", 0.349, 0.4328, 0.8182], ["O", "2a", 0.3604, 0.1274, 0.333], ["O", "2a", 0.4618, 0.6231, 0.3266]], "relaxed_in": "r²SCAN", "starting_structure": "a guess, made by putting other elements into another crystal's structure, and relaxing or resizing it with learned potentials"}, "ground_state": {"method": "r²SCAN", "program": "our DFT code", "energy_above_hull_meV_per_atom": 5, "magnetic_order": "none"}, "notes_on_the_results": {"notes": ["The remaining notes are on the crystal's structure and ground state.", "Without spin–orbit coupling, a wide gap in r²SCAN of an oxide of Bi is typically within about 10% of the measured edge of absorption."]}, "run_times": {"this_property": ["Our DFT code, r²SCAN single point with Bader charges (28 atoms, 112 k-points): 27 s on 16 vCPUs (AMD EPYC)."]}}